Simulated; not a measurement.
{"material": "amorphous Si₄₅Ta₃₃Al₂₂ oxide", "family": "silicate, aluminate and oxynitride glasses", "design": {"Al": 22, "Mg": 0, "Sr": 0, "La": 0, "Y": 0, "Sc": 0, "Ta": 33, "Ti": 0, "nitrogen": 0}, "nominal_atomic_percent": {"Si": 14.73, "Ta": 10.8, "Al": 7.2, "O": 67.27}, "method": "One small cell of this glass, which a learned potential quenched from the melt. r²SCAN in the DFT code relaxed the atoms without spin, in a cell whose volume the potential had set, and HSE06 was run on the result. A gap lies between a cell's highest filled and lowest empty levels at Γ, so tail and defect states count. The formation energy is from the elements' crystals and O₂ and N₂ molecules, with no correction. The quench is many orders of magnitude faster than any real melt's, and the glass has no hydrogen or pores, so a deposited film may be denser or lighter. This composition may crystallise or unmix when it is really melted.", "check_against_measurements": "None of these values has been checked against measurements.", "atoms_in_the_cell": {"Al": 6, "O": 53, "Si": 12, "Ta": 8}, "shows_crystalline_order": false, "formation_energy_ev_per_atom": -2.955, "r2scan_gap_ev": 3.43, "hse06_gap_ev": 4.574, "relaxation": {"converged": true, "steps": 7, "energy_change_ev": -0.223, "largest_force_left_ev_per_angstrom": 0.04}, "structure_from_the_learned_potential": {"cubic_cell_side_angstrom": 10.68, "positions_angstrom": {"Al": [[4.742, 5.916, 9.129], [5.162, 2.772, 9.263], [10.122, 3.862, 8.119], [6.574, 3.089, 0.903], [8.844, 2.308, 5.962], [0.38, 1.013, 7.147]], "O": [[3.099, 6.229, 8.709], [7.768, 6.561, 5.659], [5.171, 4.341, 8.646], [2.171, 4.245, 0.81], [10.427, 0.404, 8.71], [1.023, 9.666, 10.64], [0.562, 6.904, 9.125], [5.861, 7.211, 8.684], [3.397, 3.502, 3.079], [9.073, 8.759, 5.01], [3.463, 0.152, 4.142], [3.679, 6.343, 2.524], [10.409, 2.672, 6.866], [4.037, 2.159, 5.88], [8.037, 5.067, 3.569], [6.824, 2.275, 9.901], [5.037, 9.004, 2.864], [3.273, 8.003, 4.534], [6.267, 8.617, 0.201], [10.354, 2.909, 1.789], [0.941, 9.67, 4.378], [7.602, 10.239, 9.369], [5.713, 4.255, 2.426], [1.479, 6.187, 4.058], [9.521, 0.653, 0.363], [7.376, 1.821, 1.83], [8.086, 3.895, 6.021], [6.538, 6.759, 2.212], [10.016, 0.398, 5.851], [1.755, 3.994, 5.337], [4.38, 10.255, 6.459], [9.646, 2.889, 9.533], [9.279, 5.356, 8.33], [6.363, 8.767, 5.234], [7.615, 4.52, 0.949], [8.721, 7.377, 9.949], [4.405, 1.474, 8.403], [1.375, 1.549, 3.913], [4.685, 6.007, 0.288], [8.886, 2.146, 4.191], [3.506, 8.661, 0.577], [9.547, 10.533, 3.137], [1.663, 7.986, 2.195], [1.203, 1.746, 10.491], [1.092, 4.343, 8.756], [10.069, 5.281, 5.184], [8.093, 1.545, 7.426], [7.904, 8.559, 7.374], [2.102, 0.883, 7.02], [1.356, 6.108, 6.753], [4.794, 3.123, 0.376], [10.23, 5.263, 0.174], [2.089, 10.506, 2.032]], "Si": [[7.786, 8.155, 5.817], [1.601, 5.902, 8.355], [0.293, 0.405, 10.29], [9.817, 6.231, 9.588], [2.07, 9.158, 1.114], [2.503, 7.162, 3.33], [10.018, 10.009, 4.623], [0.957, 5.428, 5.364], [7.066, 5.23, 2.302], [8.443, 5.177, 5.145], [3.736, 0.986, 7.034], [1.924, 0.033, 3.604]], "Ta": [[7.278, 8.32, 9.184], [0.472, 3.562, 0.2], [2.769, 2.666, 4.575], [4.596, 9.316, 4.752], [5.118, 7.808, 1.372], [8.344, 1.278, 9.219], [9.104, 1.591, 2.448], [3.937, 4.555, 1.459]]}}, "structure_relaxed_by_dft": {"cubic_cell_side_angstrom": 10.68, "positions_angstrom": {"Al": [[4.763, 5.9, 9.126], [5.161, 2.785, 9.238], [10.144, 3.86, 8.145], [6.592, 3.109, 0.881], [8.867, 2.307, 5.968], [0.39, 1.029, 7.125]], "O": [[3.12, 6.241, 8.715], [7.765, 6.525, 5.632], [5.194, 4.343, 8.614], [2.229, 4.245, 0.789], [10.466, 0.414, 8.694], [1.031, 9.651, 10.624], [0.582, 6.903, 9.142], [5.914, 7.181, 8.73], [3.383, 3.486, 3.122], [9.027, 8.762, 5.005], [3.405, 0.178, 4.152], [3.665, 6.354, 2.538], [10.414, 2.689, 6.871], [4.084, 2.207, 5.836], [8.045, 5.019, 3.553], [6.83, 2.286, 9.894], [5.061, 9.076, 2.868], [3.256, 8.022, 4.531], [6.277, 8.596, 0.214], [10.352, 2.924, 1.765], [0.9, 9.668, 4.401], [7.608, 10.24, 9.356], [5.714, 4.245, 2.436], [1.483, 6.179, 4.089], [9.555, 0.669, 0.354], [7.405, 1.848, 1.823], [8.047, 3.865, 6.006], [6.5, 6.75, 2.239], [9.968, 0.424, 5.841], [1.728, 3.949, 5.349], [4.388, 10.301, 6.414], [9.675, 2.884, 9.561], [9.301, 5.355, 8.321], [6.312, 8.696, 5.243], [7.594, 4.56, 0.939], [8.739, 7.372, 9.936], [4.368, 1.5, 8.381], [1.321, 1.542, 3.887], [4.691, 5.997, 0.316], [8.909, 2.203, 4.179], [3.49, 8.634, 0.629], [9.515, 10.558, 3.159], [1.619, 7.986, 2.227], [1.225, 1.743, 10.483], [1.109, 4.336, 8.796], [10.06, 5.249, 5.205], [8.14, 1.568, 7.484], [7.879, 8.5, 7.364], [2.109, 0.975, 6.888], [1.345, 6.06, 6.777], [4.805, 3.168, 0.364], [10.256, 5.236, 0.145], [2.027, 10.488, 2.039]], "Si": [[7.75, 8.117, 5.8], [1.627, 5.896, 8.383], [0.318, 0.406, 10.268], [9.84, 6.219, 9.574], [2.046, 9.142, 1.123], [2.478, 7.149, 3.328], [9.979, 10.008, 4.63], [0.946, 5.396, 5.382], [7.057, 5.232, 2.307], [8.433, 5.138, 5.129], [3.749, 1.033, 6.981], [1.873, 0.03, 3.612]], "Ta": [[7.304, 8.312, 9.179], [0.51, 3.553, 0.198], [2.742, 2.621, 4.584], [4.585, 9.325, 4.721], [5.133, 7.829, 1.392], [8.361, 1.27, 9.272], [9.111, 1.619, 2.462], [3.972, 4.565, 1.5]]}}, "run_times": ["a learned potential's quench at 7 K/ps in LAMMPS, 4 melts to a run, 4 runs (400 to 401 atoms): 4,113 to 4,264 s each on 4 vCPUs (AMD EPYC).", "a learned potential's quench of 6 small cells in LAMMPS (79 atoms): 195 s on 4 vCPUs (AMD EPYC).", "r²SCAN relaxation, 6 runs (77 to 80 atoms): 37 to 75 s each on 16 vCPUs (AMD EPYC).", "r²SCAN single point, 6 runs (77 to 80 atoms): 9 to 37 s each on 16 vCPUs (AMD EPYC, Intel Xeon).", "HSE06 single point, 6 runs (77 to 80 atoms): 13 to 60 s each on 16 vCPUs (AMD EPYC, Intel Xeon)."]}